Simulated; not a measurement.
{"material": "C2/c SrAl₄O₇(001) on Fm-3m PbPo(110)", "family": "junctions of semiconductors and insulators", "design": {"substrate": "PbPo", "film": "SrAl4O7", "fit": 1}, "method": "One abrupt interface between two stoichiometric slabs in vacuum, at 0 K, with the film strained to the substrate. Indices are on the axes of each space group's standard setting. Each crystal was relaxed beforehand in r²SCAN+rVV10 in VASP. The learned potential PET-MAD ranked its faces and endings, and with D3 chose the arrangement, and but for magnetic metals and some other magnets set the film's thinning and inner displacements and each slab's far face, which DFT holds as they are. r²SCAN+rVV10 in our DFT code (PAW, 480 eV, dipole correction) relaxed up to 6 Å on each side of the interface, and the same atoms of each slab alone, for up to three pairs of endings. The values are those of the pair with the highest work of separation less the cost of its two cuts, which is the potential's less what the bare slabs gain in DFT. That pair's bare film is then compared, by its shape, with a table, made once beforehand, of the substrates that this library's calculations relaxed for the same cut of its face. Here the most like of them lies clearly above the lowest in a cell that tiles this one, of those with no more paired anions. So the film is also started from that lowest slab, strained to fit, and relaxed and run in the same way as the search's. It ends 0.24 J/m² lower, so the work of separation, the film's bare levels and the dipole are that film's. The field that carries the film's band edges to the interface in the joined cell is still fitted with the search's own film. Band edges are those of the unstrained bulk crystals in HSE06, plus any spin–orbit shift, lined up by the atoms' potentials in each slab's middle, and followed to the interface along any field there. The spin–orbit shifts of PbPo are HSE06's own, on that build. They're how far the whole zone's edges move, against the mean potential, when the coupling is turned on. The spin–orbit shifts of SrAl₄O₇ are from r²SCAN in VASP.", "check_against_measurements": {"summary": "The valence offsets were compared with published measurements on 103 pairs, whatever face was measured, and the conduction offsets on 40, many of them derived from measured gaps. They were 0.91 and 0.93 eV off (root mean square). Half of the valence offsets were within 0.38 eV, but 19 missed by over 1 eV, and the worst by 3.9 eV. Sorted afterwards, those with a face that is said to be made neutral by a partly filled plane, or with a warning of a field, did no better than predicting no change, and those with a gap of over 6 eV were about 1.2 eV off. The work and the dipole are unchecked. About a fifth of the library was added after this comparison: most of its magnets, ordered alloys and semimetals, every crystal of over 24 atoms, and those with Pr, Nd or a noble gas.", "properties": {"valence offset": {"bar": "missed, with a mean error in a change of 0.92 eV, against a bar of 0.35 and 1.76 for predicting no change", "least_change_taken_as_resolved": "0.95 eV"}, "conduction offset": {"bar": "missed, with a mean error in a change of 0.70 eV, against a bar of 0.35 and 1.42 for predicting no change", "least_change_taken_as_resolved": "0.95 eV"}}}, "known_limit": "Our DFT code often warns that a k-mesh, which is shifted off Γ, lacks the crystal's symmetry. For 107 bulk crystals with that warning, the HSE06 gaps were within 0.1 eV of VASP's. Its effect on the slabs is untested.", "warnings": ["Nothing tests how far the two crystals would react in time, or whether this interface could be grown. Other faces, endings or oxygen contents can give very different values."], "caution": "Some of these results are doubtful; see the notes after them.", "substrate": {"formula": "PbPo", "space_group": "Fm-3m", "lattice_lengths_A": [6.634, 6.634, 6.634], "face": "(110)", "cells_in_the_ending": 1, "outer_planes_before_relaxing": "PbPo, PbPo at 2.3 Å", "on_the_relaxed_bare_face": "each element's outermost atom lies at a depth of 0.0 Å for Po and 0.3 Å for Pb", "hse06_gap_eV": null, "r2scan_rvv10_gap_without_spin_orbit_coupling_eV": 0.58, "spin_orbit_coupling_included": true, "bare_ionisation_energy_eV": null, "bare_electron_affinity_eV": null}, "film": {"formula": "SrAl4O7", "space_group": "C2/c", "lattice_lengths_A": [13.008, 9.011, 5.534], "face": "(001)", "cells_in_the_ending": 1, "outer_planes_before_relaxing": "O₂, AlO at 0.7 Å, SrAl₂O at 1.1 Å, AlO at 1.4 Å", "on_the_relaxed_bare_face": "each element's outermost atom lies at a depth of 0.0 Å for O, 0.7 Å for Al and 1.0 Å for Sr", "note": "The lattice lengths are the unstrained crystal's, and the bare levels the strained film's.", "hse06_gap_eV": 5.59, "r2scan_rvv10_gap_without_spin_orbit_coupling_eV": 4.42, "spin_orbit_coupling_included": true, "bare_ionisation_energy_eV": 8.49, "bare_electron_affinity_eV": 2.9}, "fit": "1 cell of SrAl₄O₇(001) on 2 of PbPo(110), with [110] along [1-1-2], in 62.2 Å² and 124 atoms; the film is strained by +4.1% and +2.0% in the plane and −2.0% along its normal", "values": {"valence_offset_eV": null, "conduction_offset_eV": null, "work_of_separation_J_per_m2": 0.69, "shortest_distance_across_A": 2.29, "interface_dipole_eV": -0.18, "alignment": null}, "standard_errors": {}, "definitions": {"valence_offset_eV": "The film's valence edge less the substrate's.", "conduction_offset_eV": "The film's conduction edge less the substrate's.", "work_of_separation_J_per_m2": "The energy to part the interface into two relaxed slabs, with the film still strained.", "shortest_distance_across_A": "The shortest distance between an atom of the substrate and one of the film.", "interface_dipole_eV": "How far joining raises the film's levels against the substrate's, from where a common vacuum level puts them."}, "search": ["the learned potential PET-MAD, with D3's dispersion, relaxed 32 placings, and has a work of separation of 0.97 J/m² for this one, against its own bare slabs", "PbPo ends, before relaxing and in one cell of its face, in PbPo, PbPo at 2.3 Å", "SrAl₄O₇ ends, before relaxing and in one cell of its face, in O₂, AlO at 0.7 Å, SrAl₂O at 1.1 Å, AlO at 1.4 Å"], "other_endings": [], "bonding": "shortest distance across 2.29 Å (O–Pb, the film's atom first); contacts within 1.17 times their covalent radii and 0.7 Å of both atoms' shortest: O–Pb 1.6 per nm² at 2.29 Å, Al–Po 1.6 per nm² at 2.78 Å, Sr–Po 1.6 per nm² at 3.48 Å", "structure": {"cell_A": [[4.691, 6.634, 0.0], [-4.691, 6.634, 0.0], [0.0, 0.0, 53.76]], "symbols": "Pb Po Pb Po Pb Po Pb Po Pb Po Pb Po Pb Po Pb Po Pb Po Pb Po Pb Po Pb Po Pb Po Pb Po Pb Po Pb Po Pb Po Pb Po Pb Po Pb Po O O O Al Al Sr O Al Al O O O O O O Al Al Sr O Al Al O O O O O O Al Al Sr O Al Al O O O O O O Al Al Sr O Al Al O O O O O O Al Al Sr O Al Al O O O O O O Al Al Sr O Al Al O O O O O O Al Al Sr O Al Al O O O", "substrate_atoms": 40, "positions_from_the_learned_potential_A": [[2.34, 3.66, 6.73], [-2.33, 6.79, 6.53], [0.02, 0.28, 8.7], [-0.01, 3.6, 8.83], [-2.35, 9.95, 11.26], [-2.35, 6.63, 11.26], [0.0, 0.0, 13.6], [0.0, 3.32, 13.6], [-2.35, 9.95, 15.95], [-2.35, 6.63, 15.95], [0.0, 0.0, 18.3], [0.0, 3.32, 18.3], [2.35, 3.32, 20.64], [-2.35, 6.63, 20.64], [0.0, 0.0, 22.99], [0.0, 3.32, 22.99], [2.22, 3.52, 25.6], [-2.34, 6.82, 25.3], [0.01, 13.21, 27.49], [-0.03, 3.38, 27.72], [-2.35, 3.66, 6.73], [2.36, 6.79, 6.53], [0.02, 6.92, 8.7], [-0.01, 10.23, 8.83], [2.35, 9.95, 11.26], [2.35, 6.63, 11.26], [-0.0, 6.63, 13.6], [0.0, 9.95, 13.6], [2.35, 9.95, 15.95], [2.35, 6.63, 15.95], [0.0, 6.63, 18.3], [-0.0, 9.95, 18.3], [-2.35, 3.32, 20.64], [2.35, 6.63, 20.64], [0.0, 6.63, 22.99], [0.0, 9.95, 22.99], [-2.25, 3.45, 25.39], [2.45, 6.81, 25.32], [-0.22, 6.68, 27.78], [-0.16, 9.94, 27.85], [2.8, 8.63, 47.23], [-0.62, 9.32, 46.81], [1.04, 2.15, 46.51], [-0.34, 10.81, 46.08], [-1.92, 5.4, 45.67], [1.15, 7.38, 46.51], [-1.39, 6.79, 46.49], [-2.04, 8.41, 46.24], [-0.64, 2.29, 46.12], [1.09, 11.64, 45.7], [-0.89, 4.0, 45.41], [3.07, 4.79, 45.12], [3.68, 7.97, 44.62], [-1.9, 8.68, 44.39], [0.86, 7.81, 43.99], [2.45, 3.73, 43.85], [-0.74, 4.24, 43.65], [0.16, 12.71, 43.59], [-1.49, 5.91, 43.86], [-0.8, 7.57, 43.56], [2.47, 8.16, 43.39], [0.9, 4.13, 43.16], [-1.9, 3.2, 42.78], [-1.11, 10.69, 42.53], [2.92, 7.06, 42.07], [-0.96, 7.94, 41.8], [-3.72, 6.98, 41.37], [-0.64, 9.63, 41.23], [-2.05, 3.6, 41.02], [1.52, 5.16, 41.0], [-1.27, 5.18, 40.99], [-2.04, 6.76, 40.96], [4.06, 7.36, 40.76], [0.96, 10.03, 40.61], [-0.98, 2.4, 40.19], [-1.78, 9.91, 39.92], [3.57, 6.29, 39.46], [-1.93, 7.16, 39.19], [0.83, 6.17, 38.77], [-2.27, 8.84, 38.62], [-0.86, 2.8, 38.42], [0.27, 11.03, 38.38], [-1.63, 4.39, 38.39], [-0.85, 5.97, 38.36], [2.43, 6.57, 38.15], [0.82, 2.59, 38.01], [2.76, 8.25, 37.58], [-1.13, 9.13, 37.31], [2.92, 5.5, 36.86], [-0.96, 6.38, 36.59], [-3.72, 5.41, 36.16], [-0.64, 8.06, 36.02], [2.64, 8.67, 35.81], [1.52, 3.6, 35.79], [-1.27, 3.61, 35.78], [-2.04, 5.2, 35.75], [4.06, 5.8, 35.55], [0.96, 8.46, 35.4], [3.71, 7.47, 34.98], [-1.77, 8.34, 34.7], [-1.09, 11.36, 34.23], [-1.89, 5.59, 34.0], [0.91, 4.59, 33.59], [-2.26, 7.26, 33.4], [-0.83, 1.19, 33.21], [0.15, 9.39, 33.21], [-1.55, 2.85, 32.98], [-0.75, 4.48, 33.19], [2.48, 4.98, 32.89], [-3.85, 7.66, 32.79], [2.75, 6.69, 32.4], [-1.11, 7.51, 32.11], [-1.7, 10.54, 31.57], [-0.91, 4.78, 31.42], [1.06, 10.43, 31.17], [-0.61, 6.45, 30.78], [2.68, 6.98, 30.59], [-3.19, 8.48, 30.45], [-1.35, 1.96, 30.43], [-1.97, 3.37, 31.16], [-0.42, 11.0, 30.41], [1.02, 6.65, 30.22], [4.01, 6.02, 29.97], [-1.7, 6.83, 29.48]], "relaxed_positions_A": [[2.34, 3.66, 6.73], [-2.33, 6.79, 6.53], [0.02, 0.28, 8.7], [-0.01, 3.6, 8.83], [-2.35, 9.95, 11.26], [-2.35, 6.63, 11.26], [0.0, 0.0, 13.6], [0.0, 3.32, 13.6], [-2.35, 9.95, 15.95], [-2.35, 6.63, 15.95], [0.0, 0.0, 18.3], [0.0, 3.32, 18.3], [2.35, 3.32, 20.64], [-2.35, 6.63, 20.64], [0.0, 0.0, 22.99], [0.0, 3.32, 22.99], [2.25, 3.39, 25.48], [-2.34, 6.66, 25.29], [-0.01, 13.17, 27.4], [-0.02, 3.36, 27.66], [-2.35, 3.66, 6.73], [2.36, 6.79, 6.53], [0.02, 6.92, 8.7], [-0.01, 10.23, 8.83], [2.35, 9.95, 11.26], [2.35, 6.63, 11.26], [0.0, 6.63, 13.6], [0.0, 9.95, 13.6], [2.35, 9.95, 15.95], [2.35, 6.63, 15.95], [0.0, 6.63, 18.3], [0.0, 9.95, 18.3], [-2.35, 3.32, 20.64], [2.35, 6.63, 20.64], [0.0, 6.63, 22.99], [0.0, 9.95, 22.99], [-2.25, 3.34, 25.35], [2.38, 6.67, 25.31], [-0.22, 6.64, 27.72], [-0.12, 9.94, 27.81], [2.81, 8.63, 47.21], [-0.61, 9.32, 46.79], [1.05, 2.15, 46.49], [-0.32, 10.81, 46.06], [-1.91, 5.4, 45.65], [1.16, 7.38, 46.49], [-1.37, 6.79, 46.47], [-2.03, 8.41, 46.22], [-0.62, 2.29, 46.1], [1.1, 11.64, 45.68], [-0.88, 4.0, 45.39], [3.08, 4.79, 45.11], [3.69, 7.96, 44.6], [-1.89, 8.68, 44.37], [0.87, 7.81, 43.97], [2.46, 3.73, 43.83], [-0.73, 4.24, 43.63], [0.17, 12.71, 43.57], [-1.48, 5.91, 43.84], [-0.79, 7.56, 43.54], [2.48, 8.15, 43.37], [0.91, 4.13, 43.14], [-1.89, 3.2, 42.76], [-1.1, 10.69, 42.51], [2.94, 7.06, 42.05], [-0.95, 7.94, 41.78], [-3.71, 6.98, 41.36], [-0.63, 9.62, 41.21], [-2.04, 3.6, 41.0], [1.53, 5.16, 40.98], [-1.26, 5.18, 40.97], [-2.03, 6.76, 40.94], [4.07, 7.36, 40.74], [0.97, 10.02, 40.59], [-0.97, 2.4, 40.17], [-1.77, 9.91, 39.9], [3.58, 6.29, 39.44], [-1.91, 7.16, 39.17], [0.85, 6.17, 38.75], [-2.26, 8.84, 38.61], [-0.85, 2.8, 38.4], [0.28, 11.03, 38.36], [-1.61, 4.38, 38.37], [-0.84, 5.96, 38.34], [2.44, 6.57, 38.13], [0.83, 2.58, 37.99], [2.77, 8.25, 37.56], [-1.12, 9.13, 37.29], [2.94, 5.5, 36.84], [-0.95, 6.38, 36.57], [-3.71, 5.41, 36.15], [-0.63, 8.06, 36.0], [2.65, 8.67, 35.79], [1.53, 3.6, 35.77], [-1.26, 3.61, 35.76], [-2.03, 5.2, 35.73], [4.07, 5.79, 35.53], [0.97, 8.46, 35.38], [3.72, 7.47, 34.96], [-1.77, 8.33, 34.69], [-1.09, 11.34, 34.23], [-1.88, 5.59, 33.99], [0.92, 4.58, 33.58], [-2.25, 7.26, 33.38], [-0.83, 1.2, 33.18], [0.16, 9.38, 33.16], [-1.54, 2.85, 32.97], [-0.75, 4.48, 33.17], [2.49, 4.97, 32.87], [-3.84, 7.65, 32.78], [2.76, 6.68, 32.4], [-1.09, 7.49, 32.1], [-1.66, 10.55, 31.56], [-0.9, 4.78, 31.41], [1.08, 10.42, 31.15], [-0.6, 6.45, 30.75], [2.7, 6.96, 30.58], [-3.25, 8.39, 30.38], [-1.31, 1.93, 30.48], [-1.95, 3.37, 31.13], [-0.39, 10.98, 30.37], [1.04, 6.63, 30.21], [4.05, 6.02, 29.97], [-1.71, 6.8, 29.46]], "largest_force_eV_per_A": 0.053}, "notes_on_the_results": {"warnings": ["Over the whole zone, and with spin–orbit coupling, HSE06 leaves PbPo next to no gap, so it has no band edges to line up.", "Alone, the slab of SrAl₄O₇ has rearranged, moving an atom of O by 2.3 Å. Its bare levels are that slab's, and the work is measured against it.", "The joined cell is the search's own, and wasn't started again from the lower bare film, so it may not be the lowest. A lower one would have a higher work, and could have another line-up and dipole.", "The comparison with measurements had each search's own bare slabs and joined cell, so it doesn't test a work that is found this way."], "why_null": "Values of hse06_gap_eV, bare_ionisation_energy_eV, bare_electron_affinity_eV, valence_offset_eV, conduction_offset_eV and alignment that aren't known to be sound are left out."}, "run_times": ["structure search with the learned potential PET-MAD and D3 (124 atoms): 433 s on 16 vCPUs (AMD EPYC).", "r²SCAN+rVV10 potentials and edges of a bulk crystal in our DFT code (2 atoms): 4 s on 16 vCPUs (AMD EPYC).", "HSE06 band edges of a bulk crystal in our DFT code (2 atoms): 16 s on 16 vCPUs (AMD EPYC).", "r²SCAN+rVV10 potentials and edges of a bulk crystal in our DFT code (24 atoms): 6 s on 16 vCPUs (AMD EPYC).", "HSE06 band edges of a bulk crystal in our DFT code (24 atoms): 15 s on 16 vCPUs (AMD EPYC).", "r²SCAN+rVV10 relaxation of a slab in our DFT code, 2 runs (40 to 124 atoms): 443 to 1,787 s each on 16 vCPUs (Intel Xeon).", "r²SCAN+rVV10 single point of a slab in our DFT code, 2 runs (40 to 124 atoms): 261 to 1,844 s each on 16 vCPUs (Intel Xeon).", "r²SCAN+rVV10 relaxation of a slab in our DFT code (84 atoms): 57 s on 16 vCPUs (Intel Xeon).", "r²SCAN+rVV10 single point of a slab in our DFT code (84 atoms): 77 s on 16 vCPUs (Intel Xeon).", "r²SCAN+rVV10 relaxation of the film that starts from the table's slab in our DFT code (84 atoms): 69 s on 16 vCPUs (Intel Xeon).", "r²SCAN+rVV10 single point of the film that starts from the table's slab in our DFT code (84 atoms): 72 s on 16 vCPUs (Intel Xeon).", "HSE06 band edges of PbPo, at listed points and over the zone, in our DFT code (2 atoms): 11 s on 16 vCPUs (AMD EPYC).", "HSE06 band edges of PbPo over the zone, without and with spin–orbit coupling, each started from r²SCAN, in our DFT code (2 atoms): 124 s on 16 vCPUs (Intel Xeon).", "HSE06 band edges of SrAl₄O₇, at listed points and over the zone, in our DFT code (24 atoms): 16 s on 16 vCPUs (Intel Xeon)."]}